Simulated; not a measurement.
{"material": "amorphous La₄₀Si₃₆Al₂₄ oxide", "family": "silicate, aluminate and oxynitride glasses", "design": {"Al": 24, "Mg": 0, "Sr": 0, "La": 40, "Y": 0, "Sc": 0, "Ta": 0, "Ti": 0, "nitrogen": 0}, "nominal_atomic_percent": {"La": 14.93, "Si": 13.43, "Al": 8.96, "O": 62.69}, "method": "One small cell of this glass, which a learned potential quenched from the melt. r²SCAN in the DFT code relaxed the atoms without spin, in a cell whose volume the potential had set, and HSE06 was run on the result. A gap lies between a cell's highest filled and lowest empty levels at Γ, so tail and defect states count. The formation energy is from the elements' crystals and O₂ and N₂ molecules, with no correction. The quench is many orders of magnitude faster than any real melt's, and the glass has no hydrogen or pores, so a deposited film may be denser or lighter. This composition may crystallise or unmix when it is really melted.", "check_against_measurements": "None of these values has been checked against measurements.", "atoms_in_the_cell": {"Al": 7, "La": 13, "O": 52, "Si": 11}, "shows_crystalline_order": false, "formation_energy_ev_per_atom": -3.33, "r2scan_gap_ev": 4.322, "hse06_gap_ev": 5.487, "relaxation": {"converged": true, "steps": 7, "energy_change_ev": -0.149, "largest_force_left_ev_per_angstrom": 0.024}, "structure_from_the_learned_potential": {"cubic_cell_side_angstrom": 10.637, "positions_angstrom": {"Al": [[6.012, 6.204, 3.051], [7.261, 7.099, 5.813], [4.709, 0.419, 1.611], [2.605, 6.727, 3.04], [7.322, 5.942, 10.589], [9.528, 5.433, 3.497], [2.022, 2.202, 0.681]], "La": [[3.4, 3.138, 3.662], [10.12, 6.187, 7.675], [7.926, 9.235, 0.817], [4.795, 3.426, 9.924], [4.441, 8.001, 0.62], [1.236, 10.02, 2.909], [8.505, 2.465, 9.742], [0.458, 10.236, 9.727], [7.242, 3.365, 2.656], [6.218, 1.378, 6.897], [4.289, 8.849, 4.536], [9.914, 2.175, 5.776], [3.818, 5.831, 7.344]], "O": [[7.917, 5.555, 6.382], [8.092, 5.101, 8.904], [5.274, 4.495, 3.228], [1.648, 1.597, 7.121], [8.616, 8.167, 6.143], [10.376, 1.185, 3.558], [4.075, 2.256, 5.843], [8.882, 6.73, 0.248], [1.613, 5.731, 6.668], [5.708, 1.241, 2.877], [2.02, 8.119, 3.864], [9.33, 2.54, 1.338], [6.847, 4.213, 0.351], [6.348, 6.725, 1.34], [8.893, 0.244, 10.212], [1.32, 3.433, 5.177], [2.396, 6.598, 1.319], [0.003, 8.488, 0.903], [2.502, 0.411, 4.83], [7.976, 3.055, 7.2], [6.015, 7.35, 7.082], [7.295, 9.482, 8.003], [2.334, 9.177, 8.995], [0.096, 3.61, 7.881], [6.286, 1.925, 9.131], [3.678, 9.839, 2.344], [5.734, 9.984, 0.66], [7.57, 1.746, 4.591], [6.245, 7.285, 4.456], [1.41, 0.516, 0.967], [4.329, 7.07, 2.911], [1.285, 2.094, 9.654], [10.393, 5.7, 5.018], [6.648, 7.409, 9.651], [3.784, 0.087, 7.2], [3.814, 1.858, 0.997], [2.917, 3.674, 8.246], [9.26, 0.176, 6.93], [2.545, 4.064, 0.376], [3.464, 6.114, 9.676], [2.401, 5.364, 4.107], [9.663, 3.643, 3.56], [6.045, 10.366, 5.088], [5.745, 4.426, 7.706], [1.287, 2.824, 2.226], [3.38, 8.172, 6.713], [10.512, 6.117, 2.232], [7.726, 10.136, 2.931], [0.691, 6.063, 10.232], [9.846, 8.533, 8.327], [4.839, 8.96, 8.774], [7.803, 5.525, 3.285]], "Si": [[2.945, 1.13, 6.195], [8.83, 9.304, 7.301], [7.356, 4.543, 7.532], [6.847, 0.455, 3.86], [6.253, 8.272, 8.368], [3.47, 9.246, 7.893], [10.396, 6.869, 0.802], [2.252, 5.612, 0.033], [1.239, 5.041, 5.236], [1.511, 2.872, 8.226], [10.367, 2.494, 2.595]]}}, "structure_relaxed_by_dft": {"cubic_cell_side_angstrom": 10.637, "positions_angstrom": {"Al": [[5.956, 6.215, 3.052], [7.252, 7.039, 5.799], [4.684, 0.446, 1.646], [2.597, 6.736, 3.039], [7.315, 5.971, 10.612], [9.529, 5.438, 3.488], [1.985, 2.212, 0.685]], "La": [[3.391, 3.101, 3.629], [10.102, 6.184, 7.625], [7.936, 9.319, 0.812], [4.793, 3.424, 9.959], [4.438, 8.049, 0.609], [1.177, 10.0, 2.898], [8.506, 2.499, 9.763], [0.507, 10.24, 9.703], [7.247, 3.375, 2.678], [6.178, 1.381, 6.907], [4.236, 8.873, 4.546], [9.9, 2.136, 5.752], [3.827, 5.796, 7.344]], "O": [[7.9, 5.464, 6.309], [8.117, 5.141, 8.854], [5.25, 4.494, 3.214], [1.639, 1.577, 7.123], [8.642, 8.068, 6.141], [10.349, 1.2, 3.57], [4.063, 2.25, 5.841], [8.856, 6.761, 0.303], [1.625, 5.7, 6.654], [5.68, 1.274, 2.909], [1.991, 8.11, 3.869], [9.308, 2.53, 1.353], [6.877, 4.214, 0.322], [6.285, 6.696, 1.339], [8.935, 0.28, 10.18], [1.325, 3.416, 5.159], [2.425, 6.607, 1.309], [0.008, 8.511, 0.911], [2.476, 0.441, 4.804], [7.967, 3.014, 7.24], [6.077, 7.283, 7.122], [7.4, 9.438, 8.0], [2.476, 9.211, 9.098], [0.087, 3.58, 7.866], [6.254, 1.906, 9.176], [3.647, 9.86, 2.353], [5.722, 10.037, 0.69], [7.544, 1.765, 4.638], [6.195, 7.256, 4.484], [1.388, 0.522, 0.974], [4.312, 7.112, 2.917], [1.289, 2.087, 9.647], [10.418, 5.691, 5.001], [6.647, 7.443, 9.69], [3.765, 0.063, 7.148], [3.784, 1.898, 1.058], [2.915, 3.658, 8.227], [9.335, 0.087, 6.83], [2.502, 4.071, 0.352], [3.429, 6.108, 9.647], [2.431, 5.356, 4.107], [9.64, 3.65, 3.561], [6.029, 10.375, 5.093], [5.76, 4.398, 7.728], [1.261, 2.847, 2.222], [3.398, 8.127, 6.774], [10.52, 6.151, 2.241], [7.727, 10.202, 2.935], [0.672, 6.086, 10.247], [9.929, 8.497, 8.284], [4.95, 9.042, 8.716], [7.803, 5.554, 3.275]], "Si": [[2.922, 1.131, 6.178], [8.896, 9.241, 7.261], [7.364, 4.52, 7.525], [6.829, 0.483, 3.886], [6.324, 8.268, 8.358], [3.528, 9.244, 7.919], [10.379, 6.898, 0.811], [2.232, 5.624, 0.036], [1.257, 5.023, 5.22], [1.508, 2.865, 8.221], [10.348, 2.5, 2.599]]}}, "run_times": ["a learned potential's quench at 7 K/ps in LAMMPS, 4 melts to a run, 4 runs (402 atoms): 3,388 to 3,438 s each on 4 vCPUs (AMD EPYC).", "a learned potential's quench of 6 small cells in LAMMPS (78 atoms): 215 s on 4 vCPUs (AMD EPYC).", "r²SCAN relaxation, 6 runs (78 to 83 atoms): 33 to 167 s each on 16 vCPUs (AMD EPYC, Intel Xeon).", "r²SCAN single point, 6 runs (78 to 83 atoms): 6 to 22 s each on 16 vCPUs (AMD EPYC, Intel Xeon).", "HSE06 single point, 6 runs (78 to 83 atoms): 22 to 54 s each on 16 vCPUs (AMD EPYC, Intel Xeon)."]}